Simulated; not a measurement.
{"material": "R-3 MgPSe₃(0001) on Pbcn CaB₂O₄(001)", "family": "junctions of semiconductors and insulators", "design": {"substrate": "CaB2O4", "film": "MgPSe3", "fit": 1}, "method": "One abrupt interface between two stoichiometric slabs in vacuum, at 0 K, with the film strained to the substrate. Indices are on the axes of each space group's standard setting. Each crystal was relaxed beforehand in r²SCAN+rVV10 in VASP. The learned potential PET-MAD ranked its faces and endings, and with D3 chose the arrangement, and but for magnetic metals and some other magnets set the film's thinning and inner displacements and each slab's far face, which DFT holds as they are. r²SCAN+rVV10 in our DFT code (PAW, 480 eV, dipole correction) relaxed up to 6 Å on each side of the interface, and the same atoms of each slab alone, for up to three pairs of endings. The values are those of the pair with the highest work of separation less the cost of its two cuts, which is the potential's less what the bare slabs gain in DFT. Band edges are those of the unstrained bulk crystals in HSE06, plus any spin–orbit shift from r²SCAN in VASP, lined up by the atoms' potentials in each slab's middle, and followed to the interface along any field there.", "check_against_measurements": {"summary": "The valence offsets were compared with published measurements on 103 pairs, whatever face was measured, and the conduction offsets on 40, many of them derived from measured gaps. They were 0.91 and 0.93 eV off (root mean square). Half of the valence offsets were within 0.38 eV, but 19 missed by over 1 eV, and the worst by 3.9 eV. Sorted afterwards, those with a face that is said to be made neutral by a partly filled plane, or with a warning of a field, did no better than predicting no change, and those with a gap of over 6 eV were about 1.2 eV off. The work and the dipole are unchecked. About a fifth of the library was added after this comparison: most of its magnets, ordered alloys and semimetals, every crystal of over 24 atoms, and those with Pr, Nd or a noble gas.", "properties": {"valence offset": {"bar": "missed, with a mean error in a change of 0.92 eV, against a bar of 0.35 and 1.76 for predicting no change", "least_change_taken_as_resolved": "0.95 eV"}, "conduction offset": {"bar": "missed, with a mean error in a change of 0.70 eV, against a bar of 0.35 and 1.42 for predicting no change", "least_change_taken_as_resolved": "0.95 eV"}}}, "known_limit": "Our DFT code often warns that a k-mesh, which is shifted off Γ, lacks the crystal's symmetry. For 107 bulk crystals with that warning, the HSE06 gaps were within 0.1 eV of VASP's. Its effect on the slabs is untested.", "warnings": ["Only those faces of CaB₂O₄ that have small cells were tried, so it may have one of lower energy.", "Nothing tests how far the two crystals would react in time, or whether this interface could be grown. Other faces, endings or oxygen contents can give very different values."], "substrate": {"formula": "CaB2O4", "space_group": "Pbcn", "lattice_lengths_A": [11.622, 4.276, 6.104], "face": "(001)", "cells_in_the_ending": 1, "outer_planes_before_relaxing": "B₂O₂, O₂ at 0.3 Å, Ca₂ at 1.0 Å, B₂O₂ at 1.6 Å", "on_the_relaxed_bare_face": "each element's outermost atom lies at a depth of 0.0 Å for B, 0.0 Å for O and 0.8 Å for Ca", "hse06_gap_eV": 7.22, "r2scan_rvv10_gap_without_spin_orbit_coupling_eV": 5.96, "spin_orbit_coupling_included": false, "bare_ionisation_energy_eV": 7.33, "bare_electron_affinity_eV": 0.11}, "film": {"formula": "MgPSe3", "space_group": "R-3", "lattice_lengths_A": [6.392, 6.392, 20.19], "face": "(0001)", "cells_in_the_ending": 1, "outer_planes_before_relaxing": "Se₃, P at 0.6 Å, Mg₂ at 1.7 Å, P at 2.8 Å", "on_the_relaxed_bare_face": "each element's outermost atom lies at a depth of 0.0 Å for Se, 0.6 Å for P and 1.7 Å for Mg", "note": "The lattice lengths are the unstrained crystal's, and the bare levels the strained film's.", "hse06_gap_eV": 3.0, "r2scan_rvv10_gap_without_spin_orbit_coupling_eV": 2.45, "spin_orbit_coupling_included": true, "bare_ionisation_energy_eV": 6.69, "bare_electron_affinity_eV": 3.69}, "fit": "4 cells of MgPSe₃(0001) on 3 of CaB₂O₄(001), with [10-10] along [100], in 149.1 Å² and 372 atoms; the film is strained by +5.0% and +0.4% in the plane and −1.3% along its normal", "values": {"valence_offset_eV": 0.54, "conduction_offset_eV": -3.68, "work_of_separation_J_per_m2": 0.22, "shortest_distance_across_A": 3.16, "interface_dipole_eV": -0.1, "alignment": "straddling (type I), with the lower conduction edge in MgPSe₃ and the higher valence edge in MgPSe₃"}, "standard_errors": {}, "definitions": {"valence_offset_eV": "The film's valence edge less the substrate's.", "conduction_offset_eV": "The film's conduction edge less the substrate's.", "work_of_separation_J_per_m2": "The energy to part the interface into two relaxed slabs, with the film still strained.", "shortest_distance_across_A": "The shortest distance between an atom of the substrate and one of the film.", "interface_dipole_eV": "How far joining raises the film's levels against the substrate's, from where a common vacuum level puts them."}, "search": ["the learned potential PET-MAD, with D3's dispersion, relaxed 32 placings, and has a work of separation of 0.23 J/m² for this one", "CaB₂O₄ ends, before relaxing and in one cell of its face, in B₂O₂, O₂ at 0.3 Å, Ca₂ at 1.0 Å, B₂O₂ at 1.6 Å", "MgPSe₃ ends, before relaxing and in one cell of its face, in Se₃, P at 0.6 Å, Mg₂ at 1.7 Å, P at 2.8 Å"], "other_endings": [], "bonding": "shortest distance across 3.16 Å (Se–O, the film's atom first); contacts within 1.17 times their covalent radii and 0.7 Å of both atoms' shortest: none", "structure": {"cell_A": [[0.0, 11.622, 0.0], [-12.829, 0.0, 0.0], [0.0, 0.0, 50.4]], "symbols": "O O B B O O Ca Ca O O B B O O O O B B O O Ca Ca O O B B O O O O B B O O Ca Ca O O B B O O O O B B O O Ca Ca O O B B O O O O B B O O Ca Ca O O B B O O O O B B O O Ca Ca O O B B O O O O B B O O Ca Ca O O B B O O O O B B O O Ca Ca O O B B O O O O B B O O Ca Ca O O B B O O O O B B O O Ca Ca O O B B O O O O B B O O Ca Ca O O B B O O O O B B O O Ca Ca O O B B O O O O B B O O Ca Ca O O B B O O O O B B O O Ca Ca O O B B O O O O B B O O Ca Ca O O B B O O O O B B O O Ca Ca O O B B O O O O B B O O Ca Ca O O B B O O O O B B O O Ca Ca O O B B O O Se Se Se P Mg Mg P Se Se Se Se Se Se P Mg Mg P Se Se Se Se Se Se P Mg Mg P Se Se Se Se Se Se P Mg Mg P Se Se Se Se Se Se P Mg Mg P Se Se Se Se Se Se P Mg Mg P Se Se Se Se Se Se P Mg Mg P Se Se Se Se Se Se P Mg Mg P Se Se Se Se Se Se P Mg Mg P Se Se Se Se Se Se P Mg Mg P Se Se Se Se Se Se P Mg Mg P Se Se Se Se Se Se P Mg Mg P Se Se Se", "substrate_atoms": 252, "positions_from_the_learned_potential_A": [[-5.27, 4.85, 7.11], [-7.41, 0.95, 7.12], [-4.87, 3.6, 7.09], [-7.0, 2.21, 7.09], [-5.61, 2.42, 7.12], [-7.75, 3.38, 7.12], [-5.17, 0.09, 7.85], [-7.31, 5.72, 7.85], [-7.97, 8.21, 8.05], [-5.83, 9.22, 8.05], [-7.2, 9.34, 8.36], [-5.06, 8.09, 8.36], [-7.66, 10.47, 8.86], [-5.52, 6.96, 8.85], [-5.26, 1.01, 9.93], [-7.4, 4.8, 9.93], [-5.69, 2.24, 10.15], [-7.83, 3.57, 10.15], [-4.93, 3.39, 10.29], [-7.07, 2.42, 10.29], [-7.57, 11.59, 10.88], [-5.43, 5.84, 10.88], [-7.09, 9.21, 11.58], [-4.95, 8.22, 11.57], [-7.84, 8.05, 11.68], [-5.7, 9.38, 11.68], [-7.4, 6.81, 11.84], [-5.26, 10.62, 11.84], [-5.43, 4.81, 12.98], [-7.57, 1.0, 12.98], [-4.99, 3.58, 13.18], [-7.13, 2.24, 13.18], [-5.74, 2.41, 13.31], [-7.88, 3.4, 13.31], [-5.25, 0.0, 13.93], [-7.39, 5.81, 13.93], [-7.88, 8.22, 14.56], [-5.74, 9.21, 14.56], [-7.13, 9.39, 14.69], [-4.99, 8.05, 14.69], [-7.57, 10.62, 14.89], [-5.43, 6.81, 14.89], [-5.26, 1.0, 16.03], [-7.4, 4.81, 16.03], [-5.7, 2.24, 16.23], [-7.84, 3.58, 16.23], [-4.95, 3.4, 16.36], [-7.09, 2.41, 16.36], [-7.58, 0.0, 16.99], [-5.44, 5.81, 16.99], [-7.09, 9.21, 17.61], [-4.95, 8.22, 17.61], [-7.84, 8.05, 17.74], [-5.7, 9.39, 17.74], [-7.4, 6.81, 17.94], [-5.26, 10.62, 17.94], [-5.42, 4.82, 19.08], [-7.55, 1.0, 19.07], [-4.99, 3.58, 19.23], [-7.12, 2.24, 19.24], [-5.74, 2.42, 19.35], [-7.88, 3.4, 19.33], [-5.26, 0.04, 20.05], [-7.4, 5.78, 20.04], [-7.9, 8.23, 20.62], [-5.76, 9.2, 20.62], [-7.14, 9.39, 20.76], [-5.0, 8.04, 20.77], [-7.55, 10.63, 20.95], [-5.43, 6.81, 20.99], [-5.2, 1.15, 22.09], [-7.29, 4.67, 22.06], [-5.61, 2.31, 22.6], [-7.74, 3.56, 22.6], [-4.81, 3.42, 22.86], [-6.97, 2.45, 22.94], [-7.59, 11.59, 23.03], [-5.52, 5.89, 23.08], [-7.19, 9.2, 23.58], [-5.05, 8.22, 23.69], [-7.95, 8.04, 23.69], [-5.8, 9.4, 23.72], [-7.55, 6.79, 23.78], [-5.39, 10.65, 23.81], [-1.0, 4.85, 7.11], [-3.13, 0.95, 7.12], [-0.59, 3.6, 7.09], [-2.73, 2.21, 7.09], [-1.34, 2.42, 7.12], [-3.48, 3.38, 7.12], [-0.9, 0.09, 7.85], [-3.04, 5.72, 7.85], [-3.69, 8.21, 8.05], [-1.55, 9.22, 8.05], [-2.93, 9.34, 8.36], [-0.79, 8.09, 8.36], [-3.38, 10.47, 8.86], [-1.24, 6.96, 8.85], [-0.98, 1.01, 9.93], [-3.12, 4.8, 9.93], [-1.41, 2.24, 10.15], [-3.55, 3.57, 10.15], [-0.65, 3.39, 10.29], [-2.79, 2.42, 10.29], [-3.29, 11.59, 10.88], [-1.15, 5.84, 10.88], [-2.81, 9.21, 11.58], [-0.67, 8.22, 11.57], [-3.56, 8.05, 11.68], [-1.42, 9.38, 11.68], [-3.13, 6.81, 11.84], [-0.99, 10.62, 11.84], [-1.15, 4.81, 12.98], [-3.29, 1.0, 12.98], [-0.72, 3.58, 13.18], [-2.85, 2.24, 13.18], [-1.47, 2.41, 13.31], [-3.61, 3.4, 13.31], [-0.98, 0.0, 13.93], [-3.11, 5.81, 13.93], [-3.61, 8.22, 14.56], [-1.47, 9.21, 14.56], [-2.85, 9.39, 14.69], [-0.72, 8.05, 14.69], [-3.29, 10.62, 14.89], [-1.15, 6.81, 14.89], [-0.99, 1.0, 16.03], [-3.13, 4.81, 16.03], [-1.42, 2.24, 16.23], [-3.56, 3.58, 16.23], [-0.67, 3.4, 16.36], [-2.81, 2.41, 16.36], [-3.3, 0.0, 16.99], [-1.16, 5.81, 16.99], [-2.81, 9.21, 17.61], [-0.67, 8.22, 17.61], [-3.56, 8.05, 17.74], [-1.42, 9.39, 17.74], [-3.13, 6.81, 17.94], [-0.99, 10.62, 17.94], [-1.14, 4.81, 19.08], [-3.28, 1.0, 19.08], [-0.71, 3.57, 19.24], [-2.85, 2.24, 19.23], [-1.46, 2.42, 19.33], [-3.6, 3.4, 19.31], [-0.98, 0.04, 20.04], [-3.12, 5.78, 20.05], [-3.62, 8.23, 20.62], [-1.49, 9.21, 20.63], [-2.87, 9.39, 20.77], [-0.72, 8.05, 20.76], [-3.3, 10.62, 21.0], [-1.14, 6.81, 20.97], [-0.88, 1.15, 22.06], [-2.94, 4.58, 22.01], [-1.33, 2.26, 22.6], [-3.44, 3.49, 22.56], [-0.55, 3.37, 22.94], [-2.7, 2.36, 22.92], [-3.37, 11.54, 23.1], [-1.18, 5.86, 23.04], [-2.92, 9.18, 23.68], [-0.77, 8.24, 23.64], [-3.66, 8.01, 23.67], [-1.53, 9.4, 23.73], [-3.26, 6.75, 23.61], [-1.13, 10.66, 23.79], [-9.55, 4.85, 7.11], [-11.69, 0.95, 7.12], [-9.14, 3.6, 7.09], [-11.28, 2.21, 7.09], [-9.89, 2.42, 7.12], [-12.03, 3.38, 7.12], [-9.45, 0.09, 7.85], [-11.59, 5.72, 7.85], [-12.24, 8.21, 8.05], [-10.11, 9.22, 8.05], [-11.48, 9.34, 8.36], [-9.34, 8.09, 8.36], [-11.94, 10.47, 8.86], [-9.79, 6.96, 8.85], [-9.53, 1.01, 9.93], [-11.67, 4.8, 9.93], [-9.96, 2.24, 10.15], [-12.1, 3.57, 10.15], [-9.21, 3.39, 10.29], [-11.35, 2.42, 10.29], [-11.84, 11.59, 10.88], [-9.7, 5.84, 10.88], [-11.36, 9.21, 11.58], [-9.22, 8.22, 11.57], [-12.12, 8.05, 11.68], [-9.98, 9.38, 11.68], [-11.68, 6.81, 11.84], [-9.54, 10.62, 11.84], [-9.7, 4.81, 12.98], [-11.84, 1.0, 12.98], [-9.27, 3.58, 13.18], [-11.41, 2.24, 13.18], [-10.02, 2.41, 13.31], [-12.16, 3.4, 13.31], [-9.53, 0.0, 13.93], [-11.67, 5.81, 13.93], [-12.16, 8.22, 14.56], [-10.02, 9.21, 14.56], [-11.41, 9.39, 14.69], [-9.27, 8.05, 14.69], [-11.84, 10.62, 14.89], [-9.7, 6.81, 14.89], [-9.54, 1.0, 16.03], [-11.68, 4.81, 16.03], [-9.98, 2.24, 16.23], [-12.11, 3.58, 16.23], [-9.22, 3.4, 16.36], [-11.36, 2.41, 16.36], [-11.85, 0.0, 16.99], [-9.72, 5.81, 16.99], [-11.36, 9.21, 17.61], [-9.22, 8.22, 17.61], [-12.11, 8.05, 17.74], [-9.98, 9.39, 17.74], [-11.68, 6.81, 17.94], [-9.54, 10.62, 17.94], [-9.7, 4.82, 19.08], [-11.84, 1.0, 19.07], [-9.26, 3.57, 19.22], [-11.4, 2.24, 19.23], [-10.02, 2.41, 19.3], [-12.15, 3.39, 19.35], [-9.53, 0.04, 20.05], [-11.68, 5.78, 20.05], [-12.17, 8.24, 20.62], [-10.04, 9.21, 20.61], [-11.42, 9.4, 20.76], [-9.28, 8.05, 20.76], [-11.84, 10.63, 20.99], [-9.71, 6.82, 20.99], [-9.35, 1.24, 21.99], [-11.61, 4.66, 22.09], [-9.85, 2.32, 22.55], [-12.02, 3.51, 22.59], [-9.11, 3.46, 22.92], [-11.23, 2.39, 22.85], [-11.94, 11.56, 23.08], [-9.78, 5.9, 23.09], [-11.47, 9.23, 23.7], [-9.33, 8.26, 23.63], [-12.21, 8.05, 23.73], [-10.08, 9.44, 23.65], [-11.79, 6.8, 23.77], [-9.67, 10.69, 23.57], [-7.84, 10.79, 43.31], [-7.83, 7.07, 43.3], [-11.0, 8.92, 43.31], [-8.88, 8.93, 42.73], [-12.09, 10.86, 41.63], [-12.09, 7.0, 41.6], [-8.88, 8.93, 40.52], [-9.91, 7.06, 39.94], [-9.94, 10.78, 39.93], [-6.76, 8.94, 39.93], [-10.97, 8.87, 36.69], [-1.32, 10.95, 36.69], [-10.92, 1.16, 36.7], [-12.0, 6.99, 36.11], [-8.8, 8.92, 35.03], [-12.01, 10.88, 34.99], [-8.8, 1.18, 33.9], [-9.83, 10.93, 33.33], [-6.65, 8.84, 33.32], [-9.89, 7.01, 33.32], [-10.9, 1.15, 30.05], [-10.88, 9.03, 30.1], [-1.23, 10.9, 30.09], [-11.94, 10.89, 29.52], [-8.73, 1.17, 28.37], [-8.73, 8.95, 28.42], [-11.93, 10.84, 27.32], [-0.15, 8.97, 26.8], [-0.13, 1.07, 26.65], [-9.82, 10.85, 26.74], [-1.43, 10.79, 43.31], [-1.41, 7.07, 43.3], [-4.58, 8.92, 43.31], [-2.47, 8.93, 42.73], [-5.67, 10.86, 41.63], [-5.67, 7.0, 41.6], [-2.46, 8.93, 40.52], [-3.49, 7.06, 39.94], [-3.52, 10.78, 39.93], [-0.35, 8.94, 39.93], [-4.56, 8.87, 36.69], [-7.73, 10.95, 36.69], [-4.5, 1.16, 36.7], [-5.59, 6.99, 36.11], [-2.38, 8.92, 35.03], [-5.59, 10.88, 34.99], [-2.38, 1.18, 33.9], [-3.42, 10.93, 33.33], [-0.24, 8.84, 33.32], [-3.47, 7.01, 33.32], [-4.48, 1.15, 30.02], [-4.46, 9.06, 30.1], [-7.63, 10.89, 30.07], [-5.52, 10.9, 29.47], [-2.31, 1.19, 28.36], [-2.31, 8.95, 28.44], [-5.52, 10.85, 27.26], [-6.55, 8.96, 26.79], [-6.59, 1.07, 26.64], [-3.39, 10.88, 26.69], [-4.63, 4.98, 43.31], [-4.62, 1.26, 43.3], [-7.79, 3.11, 43.31], [-5.67, 3.12, 42.73], [-8.88, 5.05, 41.63], [-8.88, 1.19, 41.6], [-5.67, 3.12, 40.52], [-6.7, 1.25, 39.94], [-6.73, 4.97, 39.93], [-3.55, 3.13, 39.93], [-7.76, 3.06, 36.69], [-10.94, 5.14, 36.69], [-7.71, 6.98, 36.7], [-8.8, 1.18, 36.11], [-5.59, 3.11, 35.03], [-8.8, 5.06, 34.99], [-5.59, 6.99, 33.9], [-6.62, 5.12, 33.33], [-3.45, 3.03, 33.32], [-6.68, 1.2, 33.32], [-7.71, 6.91, 30.07], [-7.67, 3.19, 30.04], [-10.85, 5.03, 30.02], [-8.72, 5.04, 29.46], [-5.5, 6.99, 28.47], [-5.52, 3.13, 28.35], [-8.71, 5.06, 27.25], [-9.75, 3.2, 26.64], [-9.77, 6.91, 26.68], [-6.58, 5.06, 26.7], [-11.05, 4.98, 43.31], [-11.03, 1.26, 43.3], [-1.38, 3.11, 43.31], [-12.09, 3.12, 42.73], [-2.46, 5.05, 41.63], [-2.46, 1.19, 41.6], [-12.09, 3.12, 40.52], [-0.29, 1.25, 39.94], [-0.32, 4.97, 39.93], [-9.97, 3.13, 39.93], [-1.35, 3.06, 36.69], [-4.53, 5.14, 36.69], [-1.29, 6.98, 36.7], [-2.38, 1.18, 36.11], [-12.01, 3.11, 35.03], [-2.39, 5.06, 34.99], [-12.01, 6.99, 33.9], [-0.21, 5.12, 33.33], [-9.86, 3.03, 33.32], [-0.27, 1.2, 33.32], [-1.25, 6.9, 30.08], [-1.23, 3.18, 30.02], [-4.41, 5.01, 30.09], [-2.3, 5.04, 29.49], [-11.92, 6.99, 28.4], [-11.93, 3.13, 28.31], [-2.33, 5.08, 27.29], [-3.36, 3.23, 26.66], [-3.39, 6.96, 26.79], [-0.24, 5.11, 26.63]], "relaxed_positions_A": [[-5.27, 4.85, 7.11], [-7.41, 0.95, 7.12], [-4.87, 3.6, 7.09], [-7.0, 2.21, 7.09], [-5.61, 2.42, 7.12], [-7.75, 3.38, 7.12], [-5.17, 0.09, 7.85], [-7.31, 5.72, 7.85], [-7.97, 8.21, 8.05], [-5.83, 9.22, 8.05], [-7.2, 9.34, 8.36], [-5.06, 8.09, 8.36], [-7.66, 10.47, 8.86], [-5.52, 6.96, 8.85], [-5.26, 1.01, 9.93], [-7.4, 4.8, 9.93], [-5.69, 2.24, 10.15], [-7.83, 3.57, 10.15], [-4.93, 3.39, 10.29], [-7.07, 2.42, 10.29], [-7.57, 11.59, 10.88], [-5.43, 5.84, 10.88], [-7.09, 9.21, 11.58], [-4.95, 8.22, 11.57], [-7.84, 8.05, 11.68], [-5.7, 9.38, 11.68], [-7.4, 6.81, 11.84], [-5.26, 10.62, 11.84], [-5.43, 4.81, 12.98], [-7.57, 1.0, 12.98], [-4.99, 3.58, 13.18], [-7.13, 2.24, 13.18], [-5.74, 2.41, 13.31], [-7.88, 3.4, 13.31], [-5.25, 0.0, 13.93], [-7.39, 5.81, 13.93], [-7.88, 8.22, 14.56], [-5.74, 9.21, 14.56], [-7.13, 9.39, 14.69], [-4.99, 8.05, 14.69], [-7.57, 10.62, 14.89], [-5.43, 6.81, 14.89], [-5.26, 1.0, 16.03], [-7.4, 4.81, 16.03], [-5.7, 2.24, 16.23], [-7.84, 3.58, 16.23], [-4.95, 3.4, 16.36], [-7.09, 2.41, 16.36], [-7.58, 0.0, 16.99], [-5.44, 5.81, 16.99], [-7.09, 9.21, 17.61], [-4.95, 8.22, 17.61], [-7.84, 8.05, 17.74], [-5.7, 9.39, 17.74], [-7.4, 6.81, 17.94], [-5.26, 10.62, 17.94], [-5.43, 4.82, 19.08], [-7.56, 1.0, 19.07], [-4.99, 3.58, 19.23], [-7.13, 2.24, 19.23], [-5.75, 2.42, 19.35], [-7.89, 3.4, 19.33], [-5.27, 0.04, 20.03], [-7.41, 5.77, 20.02], [-7.92, 8.23, 20.61], [-5.78, 9.2, 20.61], [-7.16, 9.38, 20.75], [-5.02, 8.05, 20.76], [-7.57, 10.63, 20.95], [-5.45, 6.81, 20.99], [-5.2, 1.15, 22.1], [-7.28, 4.67, 22.05], [-5.62, 2.3, 22.61], [-7.74, 3.56, 22.6], [-4.82, 3.42, 22.87], [-6.98, 2.44, 22.95], [-7.6, 11.58, 23.01], [-5.52, 5.89, 23.06], [-7.18, 9.2, 23.58], [-5.05, 8.22, 23.7], [-7.94, 8.04, 23.69], [-5.8, 9.39, 23.74], [-7.55, 6.78, 23.8], [-5.39, 10.65, 23.85], [-1.0, 4.85, 7.11], [-3.13, 0.95, 7.12], [-0.59, 3.6, 7.09], [-2.73, 2.21, 7.09], [-1.34, 2.42, 7.12], [-3.48, 3.38, 7.12], [-0.9, 0.09, 7.85], [-3.04, 5.72, 7.85], [-3.69, 8.21, 8.05], [-1.55, 9.22, 8.05], [-2.93, 9.34, 8.36], [-0.79, 8.09, 8.36], [-3.38, 10.47, 8.86], [-1.24, 6.96, 8.85], [-0.98, 1.01, 9.93], [-3.12, 4.8, 9.93], [-1.41, 2.24, 10.15], [-3.55, 3.57, 10.15], [-0.65, 3.39, 10.29], [-2.79, 2.42, 10.29], [-3.29, 11.59, 10.88], [-1.15, 5.84, 10.88], [-2.81, 9.21, 11.58], [-0.67, 8.22, 11.57], [-3.56, 8.05, 11.68], [-1.42, 9.38, 11.68], [-3.13, 6.81, 11.84], [-0.99, 10.62, 11.84], [-1.15, 4.81, 12.98], [-3.29, 1.0, 12.98], [-0.72, 3.58, 13.18], [-2.85, 2.24, 13.18], [-1.47, 2.41, 13.31], [-3.61, 3.4, 13.31], [-0.98, 0.0, 13.93], [-3.11, 5.81, 13.93], [-3.61, 8.22, 14.56], [-1.47, 9.21, 14.56], [-2.85, 9.39, 14.69], [-0.72, 8.05, 14.69], [-3.29, 10.62, 14.89], [-1.15, 6.81, 14.89], [-0.99, 1.0, 16.03], [-3.13, 4.81, 16.03], [-1.42, 2.24, 16.23], [-3.56, 3.58, 16.23], [-0.67, 3.4, 16.36], [-2.81, 2.41, 16.36], [-3.3, 0.0, 16.99], [-1.16, 5.81, 16.99], [-2.81, 9.21, 17.61], [-0.67, 8.22, 17.61], [-3.56, 8.05, 17.74], [-1.42, 9.39, 17.74], [-3.13, 6.81, 17.94], [-0.99, 10.62, 17.94], [-1.15, 4.82, 19.08], [-3.29, 0.99, 19.08], [-0.72, 3.57, 19.23], [-2.86, 2.24, 19.22], [-1.47, 2.41, 19.32], [-3.61, 3.4, 19.3], [-0.99, 0.04, 20.03], [-3.12, 5.77, 20.04], [-3.64, 8.23, 20.61], [-1.5, 9.21, 20.62], [-2.89, 9.39, 20.77], [-0.74, 8.06, 20.75], [-3.32, 10.62, 21.01], [-1.16, 6.82, 20.97], [-0.87, 1.16, 22.05], [-2.95, 4.58, 22.01], [-1.33, 2.26, 22.61], [-3.44, 3.49, 22.57], [-0.56, 3.37, 22.97], [-2.7, 2.36, 22.93], [-3.38, 11.53, 23.1], [-1.18, 5.86, 23.03], [-2.92, 9.18, 23.68], [-0.77, 8.24, 23.66], [-3.66, 8.0, 23.68], [-1.53, 9.4, 23.74], [-3.25, 6.75, 23.62], [-1.13, 10.66, 23.81], [-9.55, 4.85, 7.11], [-11.69, 0.95, 7.12], [-9.14, 3.6, 7.09], [-11.28, 2.21, 7.09], [-9.89, 2.42, 7.12], [-12.03, 3.38, 7.12], [-9.45, 0.09, 7.85], [-11.59, 5.72, 7.85], [-12.24, 8.21, 8.05], [-10.11, 9.22, 8.05], [-11.48, 9.34, 8.36], [-9.34, 8.09, 8.36], [-11.94, 10.47, 8.86], [-9.79, 6.96, 8.85], [-9.53, 1.01, 9.93], [-11.67, 4.8, 9.93], [-9.96, 2.24, 10.15], [-12.1, 3.57, 10.15], [-9.21, 3.39, 10.29], [-11.35, 2.42, 10.29], [-11.84, 11.59, 10.88], [-9.7, 5.84, 10.88], [-11.36, 9.21, 11.58], [-9.22, 8.22, 11.57], [-12.12, 8.05, 11.68], [-9.98, 9.38, 11.68], [-11.68, 6.81, 11.84], [-9.54, 10.62, 11.84], [-9.7, 4.81, 12.98], [-11.84, 1.0, 12.98], [-9.27, 3.58, 13.18], [-11.41, 2.24, 13.18], [-10.02, 2.41, 13.31], [-12.16, 3.4, 13.31], [-9.53, 0.0, 13.93], [-11.67, 5.81, 13.93], [-12.16, 8.22, 14.56], [-10.02, 9.21, 14.56], [-11.41, 9.39, 14.69], [-9.27, 8.05, 14.69], [-11.84, 10.62, 14.89], [-9.7, 6.81, 14.89], [-9.54, 1.0, 16.03], [-11.68, 4.81, 16.03], [-9.98, 2.24, 16.23], [-12.11, 3.58, 16.23], [-9.22, 3.4, 16.36], [-11.36, 2.41, 16.36], [-11.85, 0.0, 16.99], [-9.72, 5.81, 16.99], [-11.36, 9.21, 17.61], [-9.22, 8.22, 17.61], [-12.11, 8.05, 17.74], [-9.98, 9.39, 17.74], [-11.68, 6.81, 17.94], [-9.54, 10.62, 17.94], [-9.71, 4.82, 19.08], [-11.85, 1.0, 19.08], [-9.27, 3.57, 19.22], [-11.41, 2.24, 19.22], [-10.02, 2.41, 19.3], [-12.16, 3.4, 19.34], [-9.54, 0.04, 20.03], [-11.69, 5.77, 20.03], [-12.19, 8.24, 20.61], [-10.05, 9.21, 20.6], [-11.43, 9.39, 20.75], [-9.3, 8.05, 20.75], [-11.86, 10.62, 20.98], [-9.73, 6.82, 20.99], [-9.36, 1.24, 22.0], [-11.62, 4.65, 22.09], [-9.86, 2.32, 22.56], [-12.03, 3.51, 22.61], [-9.12, 3.46, 22.91], [-11.23, 2.39, 22.88], [-11.94, 11.55, 23.05], [-9.79, 5.91, 23.07], [-11.47, 9.22, 23.7], [-9.33, 8.26, 23.63], [-12.21, 8.04, 23.75], [-10.07, 9.43, 23.66], [-11.79, 6.79, 23.8], [-9.66, 10.69, 23.61], [-7.85, 10.79, 43.36], [-7.84, 7.07, 43.36], [-11.01, 8.92, 43.37], [-8.89, 8.93, 42.78], [-12.1, 10.86, 41.69], [-12.1, 7.0, 41.66], [-8.89, 8.93, 40.57], [-9.92, 7.06, 40.0], [-9.95, 10.78, 39.99], [-6.77, 8.94, 39.99], [-10.98, 8.87, 36.74], [-1.33, 10.95, 36.75], [-10.93, 1.16, 36.75], [-12.01, 6.99, 36.17], [-8.81, 8.92, 35.08], [-12.02, 10.87, 35.04], [-8.81, 1.18, 33.96], [-9.84, 10.93, 33.38], [-6.66, 8.84, 33.38], [-9.9, 7.01, 33.37], [-10.91, 1.15, 30.08], [-10.88, 9.03, 30.13], [-1.23, 10.89, 30.12], [-11.94, 10.89, 29.54], [-8.73, 1.17, 28.41], [-8.73, 8.94, 28.44], [-11.93, 10.85, 27.33], [-0.14, 8.98, 26.8], [-0.13, 1.07, 26.67], [-9.82, 10.85, 26.76], [-1.44, 10.79, 43.36], [-1.42, 7.07, 43.36], [-4.59, 8.92, 43.37], [-2.48, 8.93, 42.78], [-5.68, 10.86, 41.69], [-5.68, 7.0, 41.66], [-2.47, 8.93, 40.57], [-3.5, 7.06, 40.0], [-3.53, 10.78, 39.99], [-0.36, 8.94, 39.99], [-4.57, 8.87, 36.74], [-7.74, 10.95, 36.75], [-4.51, 1.16, 36.75], [-5.6, 6.99, 36.17], [-2.39, 8.92, 35.08], [-5.6, 10.87, 35.04], [-2.39, 1.18, 33.96], [-3.43, 10.93, 33.38], [-0.25, 8.84, 33.38], [-3.48, 7.01, 33.37], [-4.49, 1.15, 30.05], [-4.46, 9.06, 30.12], [-7.63, 10.88, 30.1], [-5.51, 10.9, 29.49], [-2.32, 1.19, 28.38], [-2.3, 8.95, 28.45], [-5.52, 10.85, 27.27], [-6.55, 8.96, 26.79], [-6.59, 1.07, 26.66], [-3.39, 10.88, 26.7], [-4.64, 4.98, 43.36], [-4.63, 1.26, 43.36], [-7.8, 3.1, 43.37], [-5.68, 3.12, 42.78], [-8.89, 5.04, 41.69], [-8.89, 1.19, 41.66], [-5.68, 3.12, 40.57], [-6.71, 1.25, 40.0], [-6.74, 4.97, 39.99], [-3.56, 3.13, 39.99], [-7.77, 3.06, 36.74], [-10.95, 5.14, 36.75], [-7.72, 6.97, 36.75], [-8.81, 1.18, 36.17], [-5.6, 3.11, 35.08], [-8.81, 5.06, 35.04], [-5.6, 6.99, 33.96], [-6.63, 5.12, 33.38], [-3.46, 3.03, 33.38], [-6.69, 1.2, 33.37], [-7.71, 6.91, 30.1], [-7.67, 3.19, 30.07], [-10.85, 5.02, 30.06], [-8.73, 5.04, 29.49], [-5.51, 6.99, 28.49], [-5.52, 3.12, 28.36], [-8.71, 5.06, 27.27], [-9.75, 3.2, 26.66], [-9.77, 6.9, 26.7], [-6.58, 5.06, 26.72], [-11.06, 4.98, 43.36], [-11.04, 1.26, 43.36], [-1.39, 3.1, 43.37], [-12.1, 3.12, 42.78], [-2.47, 5.04, 41.69], [-2.47, 1.19, 41.66], [-12.09, 3.12, 40.57], [-0.3, 1.25, 40.0], [-0.32, 4.97, 39.99], [-9.98, 3.13, 39.99], [-1.36, 3.06, 36.74], [-4.54, 5.14, 36.75], [-1.3, 6.97, 36.75], [-2.39, 1.18, 36.17], [-12.01, 3.11, 35.08], [-2.4, 5.06, 35.04], [-12.02, 6.99, 33.96], [-0.22, 5.12, 33.38], [-9.87, 3.03, 33.38], [-0.28, 1.2, 33.37], [-1.26, 6.9, 30.11], [-1.23, 3.18, 30.05], [-4.41, 5.0, 30.11], [-2.3, 5.04, 29.51], [-11.92, 6.99, 28.42], [-11.93, 3.13, 28.32], [-2.33, 5.09, 27.3], [-3.36, 3.23, 26.67], [-3.39, 6.96, 26.81], [-0.23, 5.12, 26.65]], "largest_force_eV_per_A": 0.039}, "run_times": ["structure search with the learned potential PET-MAD and D3 (372 atoms): 1,870 s on 16 vCPUs (AMD EPYC).", "r²SCAN+rVV10 potentials and edges of a bulk crystal in our DFT code, 2 runs (10 to 28 atoms): 7 to 9 s each on 16 vCPUs (AMD EPYC).", "HSE06 band edges of a bulk crystal in our DFT code (28 atoms): 10 s on 60 vCPUs (AMD EPYC).", "HSE06 band edges of a bulk crystal in our DFT code (10 atoms): 19 s on 16 vCPUs (Intel Xeon).", "r²SCAN+rVV10 relaxation of a slab in our DFT code, 3 runs (120 to 372 atoms): 65 to 2,131 s each on 16 vCPUs (Intel Xeon).", "r²SCAN+rVV10 single point of a slab in our DFT code, 3 runs (120 to 372 atoms): 65 to 409 s each on 16 vCPUs (Intel Xeon)."]}